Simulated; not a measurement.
{"formula": "Fr2Cd2Te2S", "space_group": "C2/m", "property": "relaxed structure and formation energy", "method": {"name": "r²SCAN+rVV10", "program": "dft", "known_error": "On compounds with a large volume per atom in our tests, it missed measured formation enthalpies by 0.06 eV per atom and volumes by 1.7% on average."}, "notes": ["A learned potential took the relaxation's first steps, and DFT finished it. No distortion of lower symmetry was looked for, except any that an order of spins or orbitals brings, so the crystal may be unstable against one.", "The values with spin–orbit coupling rest on a further run, with no atom moved. All the others leave it out.", "The hull is built from a list of measured and predicted phases of these elements, in the same method. Most of those were relaxed by a learned potential and then loosely by DFT, which in a few left the potential's cell as it was.", "Our list of phases has no other structure of this formula, so none was compared.", "Nearly all the compounds of Fr from which the hull is built are copies of like elements' compounds, so a missing competing phase is likelier than usual.", "Francium has no stable isotope, so this crystal is radioactive.", "The gap in r²SCAN+rVV10 is typically 20 to 30% too narrow, by our tests.", "With spin–orbit coupling a gap in r²SCAN+rVV10 is usually too narrow, so it needn't be nearer the real one than the gap without."], "structure": {"cell": {"a": 14.722, "b": 4.659, "c": 9.098, "beta": 121.58}, "sites": [["Fr", "4i", 0.4425, 0, 0.6791], ["Cd", "4i", 0.1871, 0, 0.0693], ["Te", "4i", 0.1914, 0, 0.7495], ["S", "2a", 0, 0, 0]], "relaxed_in": "r²SCAN+rVV10", "before_relaxation": {"source": "a guess, made by putting other elements into another crystal's structure, with its cell estimated from like compounds, by learned potentials and a fit to DFT's volumes", "space_group": "C2/m", "cell": {"a": 14.918, "b": 4.729, "c": 9.138, "beta": 121.87}, "sites": [["Fr", "4i", 0.4429, 0, 0.684], ["Cd", "4i", 0.1875, 0, 0.0707], ["Te", "4i", 0.191, 0, 0.7476], ["S", "2a", 0, 0, 0]]}}, "values": {"formation_energy_eV_per_atom": -0.969, "energy_above_hull_meV_per_atom": 11, "band_gap_eV": 1.89, "gap_is_direct": true, "least_direct_gap_eV": 1.89, "density_g_per_cm3": 5.99, "volume_Å3_per_atom": 37.97, "magnetic_order": "none", "formation_energy_with_spin_orbit_eV_per_atom": -0.968, "band_gap_with_spin_orbit_eV": 1.73, "least_direct_gap_with_spin_orbit_eV": 1.73, "dimensions_of_bonding": 3, "is_polar": false, "nearest_neighbours_Å": {"Cd–S": 2.48, "Cd–Te": 2.87, "Fr–S": 3.48}, "neighbours": {"Fr": "2 S at 3.48 Å (84° apart) and 5 Te (2 at 4.06, 1 at 4.07 and 2 at 4.10 Å)", "Cd": "1 S at 2.48 Å and 3 Te (2 at 2.87 and 1 at 2.94 Å) [CdSTe₃ tetrahedron, angles 104 to 115°]", "Te": "3 Cd (2 at 2.87 and 1 at 2.94 Å) and 5 Fr (2 at 4.06, 1 at 4.07 and 2 at 4.10 Å)", "S": "2 Cd at 2.48 Å (180° apart) and 4 Fr at 3.48 Å"}, "shortest_distances_of_other_pairs_Å": {"Cd–Cd": 3.59}, "lowest_mixture_of_other_formulas": [{"formula": "Fr2CdTe2", "space_group": "Ibam", "share_of_atoms": 0.357, "formation_energy_eV_per_atom": -1.04, "structure_is_by_analogy": true}, {"formula": "Fr2Cd3S4", "space_group": "Ibam", "share_of_atoms": 0.321, "formation_energy_eV_per_atom": -1.044, "structure_is_by_analogy": true}, {"formula": "Fr2Cd3Te4", "space_group": "Ibam", "share_of_atoms": 0.321, "formation_energy_eV_per_atom": -0.849, "structure_is_by_analogy": true}], "energy_above_that_mixture_meV_per_atom": 11}, "notes_on_the_results": {"notes": ["Through its 3 Te and 1 S, Cd shares edges with 2 Cd, and corners with 3 Cd (Cd–Te/S–Cd 108 to 180°). That count leaves out Fr.", "The formation energy is relative to bcc Fr (a calculated form, as the solid has never been made), hcp Cd, trigonal Te and orthorhombic S₈.", "The relaxed crystal is itself among the listed phases, one built by analogy with a form of Cs₂Cd₂Te₂S.", "No moments survive from a start with parallel spins.", "The band gap is direct, at Γ."]}, "run_times": {"relaxation_and_ground_state": ["The learned potential PET-MAD, first guess at the structure, which DFT may not use (7 atoms): 10 s on 4 vCPUs (Intel Xeon).", "r²SCAN+rVV10 single point, 2 runs (7 atoms): 27 s (30 k-points) and 96 s (45 k-points, spin-polarised) on 4 vCPUs (Intel Xeon).", "r²SCAN+rVV10 relaxation (7 atoms, 45 k-points, 10 steps): 3.0 min on 4 vCPUs (Intel Xeon).", "r²SCAN+rVV10 relaxation (7 atoms, 144 k-points, 4 steps): 50 s on 16 vCPUs (Intel Xeon).", "r²SCAN+rVV10 single point with band energies (7 atoms, 45 k-points, bands at 85 k-points): 22 s on 16 vCPUs (AMD EPYC).", "r²SCAN+rVV10 single point with band energies (7 atoms, 45 k-points, bands at 5 k-points): 32 s on 4 vCPUs (Intel Xeon).", "r²SCAN+rVV10+SOC single point with band energies, 2 runs (7 atoms, 30 k-points): 48 s (bands at 11 k-points) and 5.0 min (with a search for the band edges over many further k-points) on 16 vCPUs (Intel Xeon).", "Together these used 2.2 vCPU-hours."]}}